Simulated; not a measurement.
{"material": "P-4m2 InGaP₂(001) [zincblende (100)] on I-42m Cu₂WS₄(001)", "family": "junctions of semiconductors and insulators", "design": {"substrate": "Cu2WS4", "film": "InGaP2", "fit": 1}, "method": "One abrupt interface between two stoichiometric slabs in vacuum, at 0 K, with the film strained to the substrate. Indices are on the axes of each space group's standard setting. Each crystal was relaxed beforehand in r²SCAN+rVV10 in VASP. The learned potential PET-MAD ranked its faces and endings, and with D3 chose the arrangement, and but for magnetic metals and some other magnets set the film's thinning and inner displacements and each slab's far face, which DFT holds as they are. r²SCAN+rVV10 in our DFT code (PAW, 480 eV, dipole correction) relaxed up to 6 Å on each side of the interface, and the same atoms of each slab alone, for up to three pairs of endings. The values are those of the pair with the highest work of separation less the cost of its two cuts, which is the potential's less what the bare slabs gain in DFT. Band edges are those of the unstrained bulk crystals in HSE06, plus any spin–orbit shift from r²SCAN in VASP, lined up by the atoms' potentials in each slab's middle, and followed to the interface along any field there.", "check_against_measurements": {"summary": "The valence offsets were compared with published measurements on 103 pairs, whatever face was measured, and the conduction offsets on 40, many of them derived from measured gaps. They were 0.91 and 0.93 eV off (root mean square). Half of the valence offsets were within 0.38 eV, but 19 missed by over 1 eV, and the worst by 3.9 eV. Sorted afterwards, those with a face that is said to be made neutral by a partly filled plane, or with a warning of a field, did no better than predicting no change, and those with a gap of over 6 eV were about 1.2 eV off. The work and the dipole are unchecked. About a fifth of the library was added after this comparison: most of its magnets, ordered alloys and semimetals, every crystal of over 24 atoms, and those with Pr, Nd or a noble gas.", "properties": {"valence offset": {"bar": "missed, with a mean error in a change of 0.92 eV, against a bar of 0.35 and 1.76 for predicting no change", "least_change_taken_as_resolved": "0.95 eV"}, "conduction offset": {"bar": "missed, with a mean error in a change of 0.70 eV, against a bar of 0.35 and 1.42 for predicting no change", "least_change_taken_as_resolved": "0.95 eV"}}}, "warnings": ["Under this face, InGaP₂'s ordered cell has planes with unlike shares of In and Ga, where a random alloy's are alike. So its bare levels and the values belong to this ordering and ending, and needn't be the alloy's.", "InGaP₂ is a small ordered cell, which stands for a crystal whose mixed atoms are usually disordered. Its gap and band edges may differ from a random one's by a few tenths of an eV.", "Nothing tests how far the two crystals would react in time, or whether this interface could be grown. Other faces, endings or oxygen contents can give very different values."], "caution": "Some of these results are doubtful; see the notes after them.", "substrate": {"formula": "Cu2WS4", "space_group": "I-42m", "lattice_lengths_A": [5.397, 5.397, 10.104], "face": "(001)", "cells_in_the_ending": 1, "outer_planes_before_relaxing": "S₂, Cu₂W at 1.3 Å, S₂ at 2.6 Å", "on_the_relaxed_bare_face": "each element's outermost atom lies at a depth of 0.0 Å for S, 1.3 Å for W and 1.3 Å for Cu", "hse06_gap_eV": 2.3, "r2scan_rvv10_gap_without_spin_orbit_coupling_eV": 1.61, "spin_orbit_coupling_included": true, "bare_ionisation_energy_eV": 6.32, "bare_electron_affinity_eV": 4.02}, "film": {"formula": "InGaP2", "space_group": "P-4m2", "lattice_lengths_A": [3.985, 3.985, 5.709], "face": "(001)", "cells_in_the_ending": 2, "outer_planes_before_relaxing": "In, P₂ at 1.5 Å, Ga₂ at 2.9 Å", "on_the_relaxed_bare_face": "each element's outermost atom lies at a depth of 0.0 Å for In, 2.5 Å for P and 3.8 Å for Ga", "note": "The lattice lengths are the unstrained crystal's, and the bare levels the strained film's.", "hse06_gap_eV": 1.78, "r2scan_rvv10_gap_without_spin_orbit_coupling_eV": 1.39, "spin_orbit_coupling_included": true, "bare_ionisation_energy_eV": 4.67, "bare_electron_affinity_eV": 2.89}, "fit": "2 cells of InGaP₂(001) on 1 of Cu₂WS₄(001), with [110] along [100], in 29.1 Å² and 60 atoms; the film is strained by −4.2% and −4.2% in the plane and +4.1% along its normal", "values": {"valence_offset_eV": 1.64, "conduction_offset_eV": 1.12, "work_of_separation_J_per_m2": 0.48, "shortest_distance_across_A": 2.82, "interface_dipole_eV": -0.01, "alignment": "staggered (type II), with the lower conduction edge in Cu₂WS₄ and the higher valence edge in InGaP₂"}, "standard_errors": {}, "definitions": {"valence_offset_eV": "The film's valence edge less the substrate's.", "conduction_offset_eV": "The film's conduction edge less the substrate's.", "work_of_separation_J_per_m2": "The energy to part the interface into two relaxed slabs, with the film still strained.", "shortest_distance_across_A": "The shortest distance between an atom of the substrate and one of the film.", "interface_dipole_eV": "How far joining raises the film's levels against the substrate's, from where a common vacuum level puts them."}, "search": ["the learned potential PET-MAD, with D3's dispersion, relaxed 32 placings of 2 pairs of endings, and has a work of separation of 0.70 J/m² for this one", "Cu₂WS₄ ends, before relaxing and in one cell of its face, in S₂, Cu₂W at 1.3 Å, S₂ at 2.6 Å", "InGaP₂(001) is made neutral by a partly filled outer plane, and ends, before relaxing and in 2 cells of its face, in In, P₂ at 1.5 Å, Ga₂ at 2.9 Å", "InGaP₂'s indices are on its ordered cell's axes, and its (001) is the (100) face of its parent zincblende"], "other_endings": ["in the same DFT with InGaP₂ ending in Ga, P₂ at 1.3 Å, In₂ at 2.9 Å, which ranks 0.03 J/m² behind: valence offset +1.67 eV, conduction offset +1.14 eV, dipole +0.44 eV and work of separation 0.45 J/m², with a bare ionisation energy of 5.09 eV for InGaP₂ and Ga–S nearest across (its joined cell's furthest atom, of Ga, moved 0.92 Å)"], "bonding": "shortest distance across 2.82 Å (In–S, the film's atom first); contacts within 1.17 times their covalent radii and 0.7 Å of both atoms' shortest: In–S 6.9 per nm² at 2.82–2.83 Å", "structure": {"cell_A": [[5.397, 0.0, 0.0], [0.0, 5.397, 0.0], [0.0, 0.0, 57.6]], "symbols": "S S Cu Cu W S S S S Cu Cu W S S S S Cu Cu W S S S S Cu Cu W S S In P P Ga Ga P P In In P P Ga Ga P P In In P P Ga Ga P P In In P P Ga Ga P P In", "substrate_atoms": 28, "positions_from_the_learned_potential_A": [[3.99, 3.99, 6.89], [1.41, 1.41, 6.89], [0.0, 2.69, 8.19], [2.7, 0.0, 8.19], [2.7, 2.7, 8.18], [1.41, 3.98, 9.48], [3.98, 1.41, 9.48], [1.29, 1.29, 12.01], [4.11, 4.11, 12.01], [2.7, 0.0, 13.3], [0.0, 2.7, 13.3], [0.0, 0.0, 13.3], [4.11, 1.29, 14.59], [1.29, 4.11, 14.59], [3.99, 3.99, 17.06], [1.41, 1.41, 17.06], [0.0, 2.7, 18.35], [2.7, 0.0, 18.35], [2.7, 2.7, 18.35], [1.41, 3.99, 19.64], [3.99, 1.41, 19.64], [1.3, 1.31, 22.15], [4.1, 4.11, 22.15], [2.7, 0.01, 23.44], [0.0, 2.71, 23.43], [0.0, 0.01, 23.4], [4.1, 1.31, 24.74], [1.3, 4.11, 24.74], [5.1, 5.14, 50.71], [0.78, 4.62, 48.27], [4.58, 0.83, 48.26], [2.68, 0.03, 46.98], [5.38, 2.73, 46.97], [3.97, 4.02, 45.59], [1.37, 1.41, 45.59], [2.67, 2.72, 43.97], [5.37, 0.02, 43.97], [1.32, 4.07, 42.36], [4.02, 1.37, 42.36], [2.67, 0.01, 41.0], [5.37, 2.71, 41.0], [4.02, 4.06, 39.64], [1.32, 1.37, 39.64], [2.67, 2.72, 38.02], [5.37, 0.02, 38.02], [1.32, 4.07, 36.41], [4.02, 1.37, 36.41], [2.67, 0.01, 35.05], [5.37, 2.71, 35.05], [4.02, 4.06, 33.69], [1.32, 1.37, 33.69], [2.67, 2.72, 32.08], [5.37, 0.02, 32.08], [1.31, 4.08, 30.48], [4.04, 1.36, 30.48], [2.67, 0.02, 29.09], [5.37, 2.72, 29.09], [3.75, 3.8, 27.71], [1.6, 1.64, 27.72], [5.38, 0.01, 26.84]], "relaxed_positions_A": [[3.99, 3.99, 6.89], [1.41, 1.41, 6.89], [0.0, 2.69, 8.19], [2.7, 0.0, 8.19], [2.7, 2.7, 8.18], [1.41, 3.98, 9.48], [3.98, 1.41, 9.48], [1.29, 1.29, 12.01], [4.11, 4.11, 12.01], [2.7, 0.0, 13.3], [0.0, 2.7, 13.3], [0.0, 0.0, 13.3], [4.11, 1.29, 14.59], [1.29, 4.11, 14.59], [3.99, 3.99, 17.06], [1.41, 1.41, 17.06], [0.0, 2.7, 18.35], [2.7, 0.0, 18.35], [2.7, 2.7, 18.35], [1.41, 3.99, 19.64], [3.99, 1.41, 19.64], [1.32, 1.34, 22.16], [4.06, 4.08, 22.16], [2.69, 0.01, 23.47], [-0.0, 2.71, 23.47], [-0.01, 0.01, 23.35], [4.12, 1.28, 24.75], [1.26, 4.14, 24.75], [5.11, 5.14, 50.69], [0.79, 4.62, 48.24], [4.59, 0.82, 48.24], [2.7, 0.03, 46.95], [5.39, 2.73, 46.95], [3.98, 4.02, 45.57], [1.38, 1.41, 45.57], [2.68, 2.71, 43.95], [5.38, 0.02, 43.95], [1.33, 4.06, 42.33], [4.03, 1.36, 42.33], [2.68, 0.01, 40.97], [5.38, 2.71, 40.97], [4.03, 4.06, 39.61], [1.33, 1.36, 39.61], [2.68, 2.71, 38.0], [5.38, 0.02, 38.0], [1.33, 4.06, 36.39], [4.03, 1.36, 36.39], [2.68, 0.01, 35.03], [5.38, 2.71, 35.03], [4.03, 4.06, 33.67], [1.33, 1.36, 33.67], [2.68, 2.71, 32.06], [5.38, 0.02, 32.06], [1.32, 4.08, 30.45], [4.04, 1.35, 30.45], [2.68, 0.02, 29.07], [5.38, 2.71, 29.07], [3.74, 3.77, 27.67], [1.63, 1.66, 27.67], [5.38, 0.01, 26.93]], "largest_force_eV_per_A": 0.02}, "notes_on_the_results": {"known_limit": "Our DFT code often warns that a k-mesh, which is shifted off Γ, lacks the crystal's symmetry. For 107 bulk crystals with that warning, the HSE06 gaps were within 0.1 eV of VASP's. Its effect on the slabs is untested. ", "warnings": ["InGaP₂'s bare levels, and so the dipole, are those of its partly filled plane, and may be far from a real surface's. So may the line-up, where the crystals hardly bond.", "The joined cell has next to no gap in r²SCAN, so the offsets depend on how the states there are filled.", "Alone, the slab of InGaP₂ has rearranged, moving an atom of In by 3.6 Å. Its bare levels are that slab's, and the work is measured against it."]}, "run_times": ["structure search with the learned potential PET-MAD and D3 (60 atoms): 189 s on 16 vCPUs (AMD EPYC).", "r²SCAN+rVV10 potentials and edges of a bulk crystal in our DFT code, 2 runs (4 to 7 atoms): 5 to 9 s each on 16 vCPUs (AMD EPYC).", "HSE06 band edges of a bulk crystal in our DFT code, 2 runs (4 to 7 atoms): 8 to 12 s each on 16 vCPUs (AMD EPYC).", "r²SCAN+rVV10 relaxation of a slab in our DFT code, 5 runs (28 to 60 atoms): 31 to 401 s each on 16 vCPUs (AMD EPYC, Intel Xeon).", "r²SCAN+rVV10 single point of a slab in our DFT code, 5 runs (28 to 60 atoms): 23 to 102 s each on 16 vCPUs (Intel Xeon)."]}